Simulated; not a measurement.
{"material": "Cmc2₁ Al₄CO₄(010) on Pnma LaCrO₃(110)", "family": "junctions of semiconductors and insulators", "design": {"substrate": "LaCrO3", "film": "Al4CO4", "fit": 1}, "method": "One abrupt interface between two stoichiometric slabs in vacuum, at 0 K, with the film strained to the substrate. Indices are on the axes of each space group's standard setting. Each crystal was relaxed beforehand in r²SCAN+rVV10 in VASP. The learned potential PET-MAD ranked its faces and endings, and with D3 chose the arrangement, and but for magnetic metals and some other magnets set the film's thinning and inner displacements and each slab's far face, which DFT holds as they are. r²SCAN+rVV10 in our DFT code (PAW, 480 eV, dipole correction) relaxed up to 6 Å on each side of the interface, and the same atoms of each slab alone, for up to three pairs of endings. The values are those of the pair with the highest work of separation less the cost of its two cuts, which is the potential's less what the bare slabs gain in DFT. Band edges are those of the unstrained bulk crystals in HSE06, plus any spin–orbit shift from r²SCAN in VASP, lined up by the atoms' potentials in each slab's middle, and followed to the interface along any field there.", "check_against_measurements": {"summary": "The valence offsets were compared with published measurements on 103 pairs, whatever face was measured, and the conduction offsets on 40, many of them derived from measured gaps. They were 0.91 and 0.93 eV off (root mean square). Half of the valence offsets were within 0.38 eV, but 19 missed by over 1 eV, and the worst by 3.9 eV. Sorted afterwards, those with a face that is said to be made neutral by a partly filled plane, or with a warning of a field, did no better than predicting no change, and those with a gap of over 6 eV were about 1.2 eV off. The work and the dipole are unchecked. About a fifth of the library was added after this comparison: most of its magnets, ordered alloys and semimetals, every crystal of over 24 atoms, and those with Pr, Nd or a noble gas.", "properties": {"valence offset": {"bar": "missed, with a mean error in a change of 0.92 eV, against a bar of 0.35 and 1.76 for predicting no change", "least_change_taken_as_resolved": "0.95 eV"}, "conduction offset": {"bar": "missed, with a mean error in a change of 0.70 eV, against a bar of 0.35 and 1.42 for predicting no change", "least_change_taken_as_resolved": "0.95 eV"}}}, "warnings": ["HSE06 can miss a magnet's gap by over 1 eV. It makes those of iron(III)'s and chromium(III)'s oxides too wide, and those of manganese(II)'s compounds too narrow.", "Nothing tests how far the two crystals would react in time, or whether this interface could be grown. Other faces, endings or oxygen contents can give very different values."], "caution": "Some of these results are doubtful; see the notes after them.", "substrate": {"formula": "LaCrO3", "space_group": "Pnma", "lattice_lengths_A": [5.47, 7.74, 5.513], "face": "(110)", "cells_in_the_ending": 1, "outer_planes_before_relaxing": "LaO₂, O at 0.3 Å, Cr₂ at 1.2 Å, LaO₃ at 2.2 Å (the cut goes through a plane of La₂O₅, and leaves it partly filled, with LaO₂)", "on_the_relaxed_bare_face": "each element's outermost atom lies at a depth of 0.0 Å for O, 0.0 Å for La and 1.1 Å for Cr", "space_group_note": "The group is that without the spins. The cell was relaxed in a magnetic order of lower symmetry.", "hse06_gap_eV": 4.41, "r2scan_rvv10_gap_without_spin_orbit_coupling_eV": 2.45, "spin_orbit_coupling_included": false, "bare_ionisation_energy_eV": 5.76, "bare_electron_affinity_eV": 1.35}, "film": {"formula": "Al4CO4", "space_group": "Cmc2_1", "lattice_lengths_A": [5.732, 8.5, 9.073], "face": "(010)", "cells_in_the_ending": 1, "outer_planes_before_relaxing": "O, Al₂C at 1.1 Å, Al at 1.7 Å, AlO₃ at 2.1 Å", "on_the_relaxed_bare_face": "each element's outermost atom lies at a depth of 0.0 Å for O, 0.5 Å for C and 0.8 Å for Al", "note": "The lattice lengths are the unstrained crystal's, and the bare levels the strained film's.", "hse06_gap_eV": 5.21, "r2scan_rvv10_gap_without_spin_orbit_coupling_eV": 4.27, "spin_orbit_coupling_included": false, "bare_ionisation_energy_eV": 8.32, "bare_electron_affinity_eV": 3.11}, "fit": "1 cell of Al₄CO₄(010) on 1 of LaCrO₃(110), with [100] along [001], in 52.2 Å² and 180 atoms; the film is strained by +4.5% and −3.8% in the plane and −0.2% along its normal", "values": {"valence_offset_eV": -0.82, "conduction_offset_eV": -0.02, "work_of_separation_J_per_m2": 2.74, "shortest_distance_across_A": 1.76, "interface_dipole_eV": 1.74, "alignment": "between types I and II, as the two conduction edges are nearly level"}, "standard_errors": {"work_of_separation_J_per_m2": 0.1, "valence_offset_eV": 0.12, "conduction_offset_eV": 0.12, "interface_dipole_eV": 0.16}, "definitions": {"valence_offset_eV": "The film's valence edge less the substrate's.", "conduction_offset_eV": "The film's conduction edge less the substrate's.", "work_of_separation_J_per_m2": "The energy to part the interface into two relaxed slabs, with the film still strained.", "shortest_distance_across_A": "The shortest distance between an atom of the substrate and one of the film.", "interface_dipole_eV": "How far joining raises the film's levels against the substrate's, from where a common vacuum level puts them.", "standard_errors": "Rough allowances for tied endings, a field in a slab, charge in r²SCAN's bands or a semimetal's gap on the k-mesh. They aren't statistical, and leave out the method's own error."}, "search": ["the learned potential PET-MAD, with D3's dispersion, relaxed 48 placings of 3 pairs of endings, and has a work of separation of 2.62 J/m² for this one", "LaCrO₃ ends, before relaxing and in one cell of its face, in LaO₂, O at 0.3 Å, Cr₂ at 1.2 Å, LaO₃ at 2.2 Å (the cut goes through a plane of La₂O₅, and leaves it partly filled, with LaO₂)", "Al₄CO₄ ends, before relaxing and in one cell of its face, in O, Al₂C at 1.1 Å, Al at 1.7 Å, AlO₃ at 2.1 Å", "the potential has no spin, and was given Ga in place of Cr"], "other_endings": ["in the same DFT with LaCrO₃ ending in LaO, O₂ at 0.3 Å, Cr₂ at 1.4 Å, LaO₃ at 2.4 Å (the cut goes through a plane of LaO₃, and leaves it partly filled, with LaO), which ranks 0.01 J/m² behind: valence offset −0.77 eV, conduction offset +0.03 eV, dipole +1.83 eV and work of separation 2.76 J/m², with a bare ionisation energy of 5.72 eV for LaCrO₃ and Al–O nearest across (its joined cell's furthest atom, of O, moved 0.92 Å; less sure, for states deep in a bare slab's gap)", "in the same DFT with LaCrO₃ ending in LaO₂, O at 0.4 Å, Cr₂ at 1.2 Å, LaO₃ at 2.2 Å (the cut goes through a plane of La₂O₅, and leaves it partly filled, with LaO₂), which ranks 0.01 J/m² behind: valence offset −1.06 eV, conduction offset −0.25 eV, dipole +2.06 eV and work of separation 2.55 J/m², with a bare ionisation energy of 5.21 eV for LaCrO₃ and Al–O nearest across (its joined cell's furthest atom, of O, moved 1.07 Å; less sure, for states deep in a bare slab's gap)", "another pair of endings ties with the first, in this ranking or in the potential's alone, so its values could have come first"], "bonding": "shortest distance across 1.76 Å (Al–O, the film's atom first); contacts within 1.17 times their covalent radii and 0.7 Å of both atoms' shortest: Al–O 5.7 per nm² at 1.76–1.90 Å, O–Cr 1.9 per nm² at 1.92 Å, C–Cr 1.9 per nm² at 2.18 Å, O–La 1.9 per nm² at 2.89 Å, Al–La 1.9 per nm² at 3.41 Å", "magnetism": ["bulk LaCrO₃ is antiferromagnetic, with 2.7 µB on Cr, which came lowest from 4 collinear starts in VASP's r²SCAN before it was relaxed, by 28 meV for each magnetic atom; longer and non-collinear orders weren't tried, and the real crystal's may differ", "in our DFT code's spheres, which differ from VASP's, its magnetic atoms nearest the interface have 2.3 µB on Cr, against 2.1 to 2.2 µB on Cr at the bare face; inside the slab they have 2.3 µB on Cr", "LaCrO₃'s cells are counted as magnetic ones, and its slab's moments needn't cancel", "LaCrO₃'s edges leave out spin–orbit coupling", "with spins started as in the bulk, the joined cell has −6.0 µB, and its parts −6.0"], "moments_of_the_structures_atoms_bohr_magnetons": [-0.03, -0.05, -0.02, -0.03, -2.18, -2.08, -0.05, -0.01, 0.01, -0.01, -0.01, 0.02, -0.01, -0.01, 2.28, 2.27, 0.0, -0.0, 0.0, 0.0, -0.0, 0.01, -0.0, -0.02, -2.31, -2.3, -0.0, 0.0, 0.0, 0.0, 0.0, -0.0, -0.0, 0.0, 2.32, 2.32, 0.0, 0.0, -0.0, -0.0, 0.0, 0.0, 0.0, -0.0, -2.32, -2.32, -0.0, -0.0, 0.0, -0.0, -0.0, -0.0, -0.0, 0.0, 2.32, 2.32, 0.0, -0.0, -0.0, -0.0, 0.0, -0.0, -0.0, 0.0, -2.3, -2.3, -0.01, -0.0, 0.0, 0.0, -0.0, 0.0, 0.0, -0.0, 2.3, 2.28, -0.0, -0.0, -0.01, 0.01, 0.0, -0.01, -0.01, -0.01, -2.29, -2.3, 0.01, -0.0, -0.01, -0.01, -0.0, 0.0, -0.0, 0.0, -0.0, 0.0, 0.0, -0.0, 0.0, 0.0, 0.0, 0.0, 0.0, -0.0, 0.0, 0.0, 0.0, -0.0, -0.0, 0.0, 0.0, -0.0, -0.0, 0.0, -0.0, -0.0, 0.0, 0.0, -0.0, 0.0, -0.0, 0.0, 0.0, 0.0, -0.0, -0.0, -0.0, -0.0, 0.0, 0.0, 0.0, -0.0, 0.0, -0.0, 0.0, -0.0, 0.0, 0.0, -0.0, -0.0, -0.0, -0.0, -0.0, -0.0, -0.0, -0.0, -0.0, -0.0, -0.0, -0.0, -0.0, 0.0, -0.0, -0.0, -0.0, 0.0, 0.0, -0.0, -0.0, -0.0, -0.0, -0.0, -0.0, 0.0, -0.0, -0.0, -0.0, -0.0, -0.0, -0.0, 0.0, -0.0, -0.0, 0.0, -0.0, -0.0, -0.0, -0.0, 0.02, -0.01], "structure": {"cell_A": [[5.513, 0.0, 0.0], [0.0, 9.478, 0.0], [0.0, 0.0, 56.0]], "symbols": "O O La O Cr Cr O La O O O O La O Cr Cr O La O O O O La O Cr Cr O La O O O O La O Cr Cr O La O O O O La O Cr Cr O La O O O O La O Cr Cr O La O O O O La O Cr Cr O La O O O O La O Cr Cr O La O O O O La O Cr Cr O La O O O C Al Al Al O O Al O O Al O O Al Al Al O C C O Al Al Al O O Al O O Al O O Al Al Al O C C O Al Al Al O O Al O O Al O O Al Al Al O C C O Al Al Al O O Al O O Al O O Al Al Al O C C O Al Al Al O O Al O O Al O O Al Al Al C O", "substrate_atoms": 90, "positions_from_the_learned_potential_A": [[4.63, 8.43, 7.36], [2.35, 6.5, 7.15], [0.07, 6.35, 7.25], [4.5, 4.2, 7.28], [3.0, 7.85, 8.21], [0.0, 3.23, 8.4], [1.38, 2.13, 8.84], [5.48, 0.05, 9.28], [4.02, 6.71, 9.38], [0.56, 4.79, 9.35], [3.04, 9.38, 9.39], [1.2, 7.48, 9.36], [2.91, 4.65, 9.28], [4.23, 2.5, 9.58], [0.06, 6.32, 10.48], [2.7, 1.58, 10.34], [1.26, 0.68, 11.31], [2.72, 7.98, 11.46], [4.32, 5.19, 11.52], [2.37, 3.2, 11.44], [5.15, 7.89, 11.61], [1.54, 5.88, 11.66], [5.48, 3.07, 11.7], [4.01, 0.94, 11.79], [2.76, 4.73, 12.67], [0.0, 9.47, 12.67], [1.51, 8.52, 13.52], [0.03, 6.38, 13.7], [4.0, 3.63, 13.73], [0.38, 1.6, 13.76], [3.14, 6.29, 13.83], [1.25, 4.25, 13.85], [2.78, 1.51, 13.88], [4.27, 8.84, 14.06], [0.0, 3.15, 14.91], [2.76, 7.89, 14.91], [1.25, 6.94, 15.75], [2.73, 4.8, 15.93], [4.27, 2.05, 15.97], [2.37, 0.02, 15.99], [5.13, 4.71, 16.06], [1.51, 2.68, 16.08], [5.49, 9.41, 16.12], [4.0, 7.26, 16.3], [2.76, 1.58, 17.14], [0.0, 6.31, 17.14], [1.51, 5.37, 17.98], [0.03, 3.22, 18.17], [4.0, 0.47, 18.2], [0.38, 7.92, 18.22], [3.14, 3.13, 18.29], [1.25, 1.1, 18.32], [2.78, 7.83, 18.35], [4.27, 5.68, 18.53], [0.0, 9.47, 19.37], [2.76, 4.74, 19.37], [1.25, 3.79, 20.22], [2.73, 1.64, 20.4], [4.27, 8.37, 20.43], [2.37, 6.34, 20.46], [5.13, 1.55, 20.53], [1.51, 9.0, 20.55], [5.49, 6.25, 20.58], [4.0, 4.11, 20.76], [2.74, 7.91, 21.6], [5.5, 3.13, 21.6], [1.42, 2.12, 22.51], [0.03, 0.08, 22.74], [3.97, 6.84, 22.73], [0.33, 4.75, 22.7], [3.1, 9.44, 22.83], [1.21, 7.43, 22.74], [2.77, 4.69, 22.75], [4.2, 2.49, 22.92], [0.02, 6.34, 23.82], [2.79, 1.59, 23.94], [1.41, 0.56, 24.92], [2.84, 8.04, 24.83], [4.34, 5.18, 24.99], [2.35, 3.3, 24.67], [5.17, 7.79, 25.05], [1.63, 5.95, 24.92], [5.5, 3.08, 24.97], [4.25, 0.88, 25.18], [2.7, 4.72, 25.96], [0.16, 0.43, 26.38], [0.48, 8.47, 27.65], [0.07, 6.31, 26.91], [3.12, 6.18, 27.31], [1.02, 4.19, 26.85], [3.18, 8.78, 48.85], [0.42, 6.67, 48.36], [4.47, 7.74, 48.03], [1.89, 7.74, 48.03], [3.18, 0.56, 47.43], [4.62, 9.24, 46.95], [1.73, 9.25, 46.96], [0.42, 5.32, 47.13], [3.18, 6.82, 47.16], [3.18, 2.12, 46.51], [0.42, 0.11, 45.91], [1.76, 4.55, 46.22], [4.6, 4.55, 46.22], [3.18, 5.65, 45.86], [1.9, 2.9, 45.44], [4.46, 2.9, 45.44], [0.43, 8.11, 44.9], [0.42, 1.79, 44.98], [3.18, 6.43, 44.07], [3.18, 3.41, 44.22], [1.72, 7.58, 43.75], [4.65, 7.58, 43.75], [0.42, 0.84, 43.27], [1.83, 9.21, 42.95], [4.54, 9.21, 42.95], [3.18, 4.81, 42.97], [0.43, 6.74, 42.85], [0.43, 2.01, 41.96], [3.18, 0.07, 41.84], [4.54, 4.47, 41.86], [1.82, 4.47, 41.86], [0.42, 5.58, 41.54], [4.66, 2.84, 41.04], [1.7, 2.84, 41.04], [3.18, 8.1, 40.74], [3.18, 1.7, 40.76], [0.42, 6.44, 39.81], [0.43, 3.35, 39.83], [4.46, 7.58, 39.52], [1.9, 7.58, 39.52], [3.18, 0.84, 39.03], [4.58, 9.21, 38.71], [1.78, 9.21, 38.71], [0.42, 4.81, 38.73], [3.18, 6.74, 38.61], [3.18, 2.01, 37.72], [0.43, 0.07, 37.6], [1.78, 4.47, 37.62], [4.58, 4.47, 37.62], [3.18, 5.58, 37.3], [1.9, 2.84, 36.8], [4.46, 2.84, 36.8], [0.42, 8.1, 36.5], [0.43, 1.7, 36.52], [3.18, 6.44, 35.57], [3.18, 3.35, 35.59], [1.7, 7.58, 35.28], [4.66, 7.58, 35.28], [0.42, 0.84, 34.79], [1.83, 9.21, 34.47], [4.54, 9.21, 34.47], [3.18, 4.81, 34.49], [0.43, 6.74, 34.37], [0.43, 2.01, 33.48], [3.18, 0.07, 33.36], [4.54, 4.47, 33.38], [1.82, 4.47, 33.38], [0.42, 5.58, 33.06], [4.65, 2.83, 32.57], [1.71, 2.83, 32.56], [3.21, 8.11, 32.25], [3.18, 1.69, 32.26], [0.45, 6.47, 31.33], [0.41, 3.36, 31.38], [4.5, 7.64, 31.03], [1.93, 7.62, 31.03], [3.18, 0.89, 30.47], [4.62, 9.24, 30.19], [1.79, 9.22, 30.2], [0.47, 4.8, 30.32], [3.22, 6.81, 30.09], [3.13, 2.08, 29.2], [0.47, 0.12, 29.04], [1.85, 4.44, 29.3], [4.66, 4.54, 29.15], [3.17, 5.51, 28.93], [1.86, 2.99, 28.04], [4.5, 2.84, 28.37], [0.42, 1.7, 27.95], [3.42, 3.38, 27.1]], "relaxed_positions_A": [[4.63, 8.43, 7.36], [2.35, 6.5, 7.15], [0.07, 6.35, 7.25], [4.5, 4.2, 7.28], [3.0, 7.85, 8.21], [0.0, 3.23, 8.4], [1.38, 2.13, 8.84], [5.48, 0.05, 9.28], [4.02, 6.71, 9.38], [0.56, 4.79, 9.35], [3.04, 9.38, 9.39], [1.2, 7.48, 9.36], [2.91, 4.65, 9.28], [4.23, 2.5, 9.58], [0.06, 6.32, 10.48], [2.7, 1.58, 10.34], [1.26, 0.68, 11.31], [2.72, 7.98, 11.46], [4.32, 5.19, 11.52], [2.37, 3.2, 11.44], [5.15, 7.89, 11.61], [1.54, 5.88, 11.66], [5.48, 3.07, 11.7], [4.01, 0.94, 11.79], [2.76, 4.73, 12.67], [0.0, 9.47, 12.67], [1.51, 8.52, 13.52], [0.03, 6.38, 13.7], [4.0, 3.63, 13.73], [0.38, 1.6, 13.76], [3.14, 6.29, 13.83], [1.25, 4.25, 13.85], [2.78, 1.51, 13.88], [4.27, 8.84, 14.06], [0.0, 3.15, 14.91], [2.76, 7.89, 14.91], [1.25, 6.94, 15.75], [2.73, 4.8, 15.93], [4.27, 2.05, 15.97], [2.37, 0.02, 15.99], [5.13, 4.71, 16.06], [1.51, 2.68, 16.08], [5.49, 9.41, 16.12], [4.0, 7.26, 16.3], [2.76, 1.58, 17.14], [0.0, 6.31, 17.14], [1.51, 5.37, 17.98], [0.03, 3.22, 18.17], [4.0, 0.47, 18.2], [0.38, 7.92, 18.22], [3.14, 3.13, 18.29], [1.25, 1.1, 18.32], [2.78, 7.83, 18.35], [4.27, 5.68, 18.53], [0.0, 9.47, 19.37], [2.76, 4.74, 19.37], [1.25, 3.79, 20.22], [2.73, 1.64, 20.4], [4.27, 8.37, 20.43], [2.37, 6.34, 20.46], [5.13, 1.55, 20.53], [1.51, 9.0, 20.55], [5.49, 6.25, 20.58], [4.0, 4.11, 20.76], [2.74, 7.9, 21.61], [5.5, 3.15, 21.6], [1.44, 2.13, 22.47], [0.01, 0.08, 22.67], [3.96, 6.85, 22.77], [0.34, 4.79, 22.65], [3.09, 9.43, 22.78], [1.19, 7.45, 22.74], [2.77, 4.69, 22.76], [4.21, 2.5, 22.91], [0.02, 6.33, 23.84], [2.76, 1.58, 23.87], [1.31, 0.57, 24.82], [2.81, 8.04, 24.81], [4.38, 5.17, 24.97], [2.33, 3.29, 24.65], [5.18, 7.84, 25.12], [1.63, 5.97, 24.91], [5.46, 2.96, 25.04], [4.16, 0.86, 25.12], [2.7, 4.69, 25.93], [0.08, 0.11, 26.23], [0.49, 8.35, 27.69], [0.06, 6.21, 26.94], [3.1, 6.13, 27.28], [1.06, 4.14, 26.81], [3.18, 8.74, 48.81], [0.42, 6.63, 48.32], [4.47, 7.7, 47.99], [1.89, 7.7, 47.99], [3.18, 0.52, 47.39], [4.62, 9.2, 46.91], [1.73, 9.21, 46.92], [0.42, 5.28, 47.08], [3.17, 6.78, 47.12], [3.18, 2.08, 46.47], [0.42, 0.07, 45.87], [1.75, 4.51, 46.18], [4.6, 4.51, 46.18], [3.18, 5.61, 45.82], [1.9, 2.86, 45.39], [4.46, 2.86, 45.4], [0.42, 8.07, 44.86], [0.42, 1.75, 44.94], [3.18, 6.39, 44.03], [3.18, 3.37, 44.18], [1.71, 7.54, 43.71], [4.65, 7.54, 43.71], [0.42, 0.8, 43.23], [1.82, 9.17, 42.91], [4.54, 9.17, 42.91], [3.18, 4.77, 42.93], [0.42, 6.7, 42.81], [0.42, 1.97, 41.92], [3.18, 0.03, 41.8], [4.53, 4.43, 41.82], [1.82, 4.43, 41.82], [0.42, 5.54, 41.5], [4.66, 2.8, 41.0], [1.7, 2.8, 41.0], [3.18, 8.06, 40.7], [3.18, 1.66, 40.72], [0.42, 6.4, 39.77], [0.42, 3.31, 39.79], [4.46, 7.54, 39.48], [1.9, 7.54, 39.48], [3.18, 0.8, 38.99], [4.58, 9.17, 38.67], [1.78, 9.17, 38.67], [0.42, 4.77, 38.69], [3.18, 6.7, 38.57], [3.18, 1.97, 37.68], [0.42, 0.03, 37.56], [1.78, 4.43, 37.58], [4.58, 4.43, 37.58], [3.18, 5.54, 37.26], [1.9, 2.8, 36.76], [4.46, 2.8, 36.76], [0.42, 8.06, 36.46], [0.42, 1.66, 36.48], [3.18, 6.4, 35.53], [3.18, 3.31, 35.55], [1.7, 7.54, 35.24], [4.66, 7.54, 35.24], [0.42, 0.8, 34.75], [1.82, 9.17, 34.43], [4.54, 9.17, 34.43], [3.18, 4.77, 34.45], [0.42, 6.7, 34.33], [0.42, 1.97, 33.44], [3.18, 0.03, 33.32], [4.53, 4.43, 33.34], [1.82, 4.43, 33.34], [0.42, 5.54, 33.02], [4.64, 2.79, 32.54], [1.7, 2.79, 32.52], [3.21, 8.08, 32.2], [3.18, 1.65, 32.22], [0.45, 6.42, 31.27], [0.4, 3.31, 31.34], [4.5, 7.6, 30.98], [1.93, 7.57, 30.98], [3.19, 0.84, 30.44], [4.63, 9.2, 30.14], [1.8, 9.18, 30.16], [0.47, 4.74, 30.27], [3.22, 6.76, 30.04], [3.14, 2.0, 29.14], [0.49, 0.09, 28.99], [1.85, 4.36, 29.25], [4.67, 4.49, 29.08], [3.16, 5.44, 28.9], [1.88, 2.88, 27.99], [4.52, 2.75, 28.31], [0.43, 1.6, 27.79], [3.45, 3.32, 27.05]], "largest_force_eV_per_A": 0.06}, "notes_on_the_results": {"warnings": ["Alone, the slab of LaCrO₃ has states deep in its gap, as a face that isn't fully reconstructed does. Its bare levels, the dipole and the work may therefore be far from a real surface's, and so may the line-up where the crystals hardly bond.", "The joined cell has rearranged, moving an atom of O in LaCrO₃ by 1.3 Å, and another search could end elsewhere."]}, "run_times": ["structure search with the learned potential PET-MAD and D3 (180 atoms): 605 s on 16 vCPUs (AMD EPYC).", "r²SCAN+rVV10 potentials and edges of a bulk crystal in our DFT code, 2 runs (18 to 20 atoms): 7 to 41 s each on 16 vCPUs (AMD EPYC, Intel Xeon).", "HSE06 band edges of a bulk crystal in our DFT code, 2 runs (18 to 20 atoms): 10 to 23 s each on 16 vCPUs (AMD EPYC).", "r²SCAN+rVV10 relaxation of a slab in our DFT code, 7 runs (90 to 180 atoms): 86 to 2,707 s each on 16 vCPUs (AMD EPYC, Intel Xeon).", "r²SCAN+rVV10 single point of a slab in our DFT code, 7 runs (90 to 180 atoms): 24 to 324 s each on 16 vCPUs (AMD EPYC, Intel Xeon)."]}